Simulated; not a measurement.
{"reaction": "Rh(Me-amd)(CO)2 + Br → Rh(CH3NC(CH2)NCH3)(CO)2 + HBr", "what": "Abstraction in the gas: Br takes H from C.", "abbreviations": {"Me-amd": "N,N'-dimethylacetamidinate, C4H9N2"}, "about": "One reaction of two uncharged molecules in the gas. The first is a precursor for atomic layer or chemical vapour deposition, a fragment of one or the product of its earlier exchanges, and the other a co-reactant, etchant, by-product or radical that it may meet. Such reactions run where doses overlap, and are only analogues of those on a surface. The reaction was listed by rule, so the same pair may react faster in another way, and its molecules may never have been made. Each is taken as a monomer, though some, such as BH3 and many of Al's, dimerise. Formulas show which atoms are joined, and no multiple bonds.", "method": {"program": "PySCF 2.15.1, in Gaussian basis sets with density fitting. Elements beyond Kr have scalar-relativistic core potentials, and lighter ones no relativity.", "search": "The learned potential OrbMol-v2 searched each molecule's shapes, conformers and spins. It sought the path from random guesses with the bonds half made, and by drawing the free molecules together, and followed each saddle down on both sides. Isomers of one complex are taken to interconvert freely.", "structures": "The lowest few forms of each molecule and the lowest path's saddles were relaxed in ωB97X-D3(BJ), in def2-TZVP with def2-SVP on C and H. So were that path's intermediates, and the reactants' complex and the deepest one where the potential binds them by over 34 kJ/mol, in one whole spin. That functional also gave the harmonic vibrations (by finite differences), the dipoles, the Mayer bond orders and the Hirshfeld charges, whose free atoms are spherical, spin-restricted Hartree–Fock ones.", "energies": "Single points on those structures in def2-TZVPD, with no counterpoise correction. ωB97M-V is the main method, and each molecule has the spin that is lowest in it. Open shells are unrestricted, and so is a singlet saddle, pair's complex or molecule with a partly filled d shell, where ωB97X-D3(BJ) finds that lower. Those states were tested for stability only in that functional, from which the others start. The d⁰ molecules of Cr, Ru and Os were tested too, unless a doubt says otherwise, but are taken as open shells only where all four functionals prefer that by 8 kJ/mol or more, since exact exchange favours it. Other singlet molecules are restricted and untested. r²SCAN has no exact exchange, and usually puts barriers too low. Spin–orbit coupling is left out, but for the levels of free O, OH and halogen atoms, which are from separate first-order PBE0 runs in our DFT code.", "thermal_terms": "Ideal gases at 1 bar, of rigid rotors with unscaled harmonic vibrations, each in one conformer. The entropy of modes under about 100 cm⁻¹ is damped by Grimme's formula. All the methods share these terms.", "rates": "Transition-state theory from the free reactants over each saddle, with Eckart's tunnelling. That is in series with their meeting, as hard spheres 5 Å across, and with the products' parting, by detailed balance with such a meeting (or for a single product, with its falling apart at kT/h). They're forward rates, in the limit of high pressure, with any complex in a steady state. An error of 10 kJ/mol changes one eightfold at 300 °C. The shared entropies' error can be tenfold too, and isn't in the spread."}, "known_errors": ["Against measurements on small molecules, ωB97M-V missed three of our five marks. Its reaction enthalpies are off by 7 kJ/mol on average (8%) in 27 cases with no transition metal, which passed, and by 20 (24%) in 14 with one, which missed. Its 16 rates of abstraction are off threefold on average, which passed. Its 12 other rates are off twentyfold, and their changes between like cases by 106%, which missed. The worst are its only two of transition metals: Ti(NMe2)4 with NH3 is ten million times too slow, for no known reason, and Fe(CO)4 with H2, which changes spin, 20,000 times too fast. Its 20 activation energies are off by 7 kJ/mol (42%), which missed. In that order CCSD(T), which lacks that Ti case, is off by 6%, 16%, elevenfold, eightfold and 21%. Four more cases have no calculated rate. Nearly all the rates are of silanes and germanes, and none is of Mo, W, Ru, Rh or Ir, nor of an exchange between centres, a silylation, an addition to an oxo or a transfer of O.", "In 47 random cases with a rate, most of them small, a separate search from other random starts gave one over ten times higher in 1 (2%), by 300,000 times, and over ten times lower in 2.", "DFT refines only the potential's lowest saddle for a stage, unless that fails. "], "molecules": {"Rh(Me-amd)(CO)2": {"spin": "singlet", "reacting_bonds": ["C–H 1.10 Å, order 0.94"], "charges_e": ["Rh +0.22", "C -0.10"], "dipole_D": 3.68, "symmetry_number": 1}, "Br": {"spin": "doublet", "dipole_D": 0.0, "symmetry_number": 1}, "Rh(CH3NC(CH2)NCH3)(CO)2": {"spin": "doublet", "charges_e": ["Rh +0.22"], "dipole_D": 3.53, "symmetry_number": 1}, "HBr": {"spin": "singlet", "reacting_bonds": ["Br–H 1.42 Å, order 0.99"], "charges_e": ["Br -0.10"], "dipole_D": 0.95, "symmetry_number": 1}}, "reaction_enthalpy_at_298_K_kJ_mol": {"ωB97M-V": 46.3, "PW6B95-D3(BJ)": 34.8, "PBE0-D3(BJ)": 30.0, "r²SCAN-D4": 12.7, "range": "33.6 kJ/mol, 109% of their mean size", "signs": "agree"}, "of_which_zero_point_kJ_mol": -19.6, "reaction_entropy_at_298_K_J_mol_K": 21.6, "ωB97M-V_reaction_free_energy_at_1_bar_kJ_mol": {"100 °C": 37.8, "200 °C": 34.9, "300 °C": 31.8, "400 °C": 28.5}, "paths": [{"whole_spin": "doublet", "tries": 76, "path": "The lowest found. A lower one may exist.", "stages": [{"saddle_between": "the reactants' complex and the products' complex, by descents in DFT", "imaginary_mode_cm-1": "474i", "enthalpy_over_the_free_reactants_at_298_K_kJ_mol": {"ωB97M-V": 46.0, "PW6B95-D3(BJ)": 27.7, "PBE0-D3(BJ)": 16.2, "r²SCAN-D4": -2.3, "range": "48.3 kJ/mol, 210% of their mean size", "signs": "differ"}, "of_which_zero_point_kJ_mol": -19.3, "entropy_at_298_K_J_mol_K": -126.3, "parting": ["C–H 1.55 Å, order 0.29"], "forming": ["Br–H 1.53 Å, order 0.73"], "charge_on_the_first_reactants_atoms_e": 0.14, "spin_on_them": 0.73, "structure_Å": "Rh 0.00 0.00 0.00; C -0.58 -3.21 0.15; H -1.62 -3.06 -0.16; H -0.58 -4.00 0.92; H -0.01 -3.56 -0.73; N -0.07 -1.96 0.68; C 1.16 -1.83 1.17; C 2.08 -2.95 1.39; H 2.99 -2.77 1.96; H 1.68 -3.96 1.40; H 2.73 -3.01 -0.02; N 1.48 -0.55 1.34; C 2.84 -0.11 1.61; H 3.53 -0.36 0.79; H 2.84 0.98 1.74; H 3.23 -0.55 2.54; C 0.46 1.78 -0.35; O 0.77 2.86 -0.55; C -1.46 0.05 -1.17; O -2.35 0.03 -1.88; Br 3.35 -3.02 -1.42"}], "lowest_complexes_found": [{"what": "the reactants' complex", "enthalpy_over_the_free_reactants_at_298_K_kJ_mol": {"ωB97M-V": -140.9, "PW6B95-D3(BJ)": -140.3, "PBE0-D3(BJ)": -143.3, "r²SCAN-D4": -151.4, "range": "11.1 kJ/mol, 8% of their mean size", "signs": "agree"}, "entropy_at_298_K_J_mol_K": -129.9, "parting": ["C–H 1.10 Å, order 0.93"], "forming": ["Br–H 3.45 Å, order 0.00"], "other_bonds_between_the_two": ["Rh–Br 2.58 Å, order 0.86"], "charge_on_the_first_reactants_atoms_e": 0.36, "spin_on_them": 0.75}]}], "rates": {"°C": [100, 200, 300, 400], "log10_rate_constant_cm3_per_molecule_and_s": {"ωB97M-V": [-19.4, -17.9, -16.9, -16.1], "PW6B95-D3(BJ)": [-16.9, -15.9, -15.2, -14.7], "PBE0-D3(BJ)": [-15.3, -14.7, -14.2, -13.8], "r²SCAN-D4": [-12.7, -12.6, -12.5, -12.4], "range": [6.7, 5.3, 4.4, 3.7]}, "ωB97M-V_log10_chance_per_collision": [-9.9, -8.4, -7.4, -6.7], "ωB97M-V_limited_at_300_°C_by": "a saddle", "ωB97M-V_tunnelling_factor_at_the_highest_saddle": [1.1, 1.1, 1.1, 1.0]}, "doubts": ["Some of these results are doubtful; see the notes after them."], "notes_on_the_results": {"doubts": ["At 100 °C and 1 bar a complex's free energy in ωB97M-V is 92 kJ/mol under both the free reactants' and the products'. So once collisions have cooled it the pair can be held there, and the products may come far more slowly than this rate, which counts only free reactants."]}, "run_times": ["search over shapes, conformers and spins, with the learned potential OrbMol-v2, 3 runs (2 to 20 atoms): 14 to 133 s each on 4 vCPUs (AMD EPYC).", "ωB97X-D3(BJ) relaxations and vibrations, and single points in four functionals, in PySCF (20 atoms): 1,319 s on 16 vCPUs (AMD EPYC).", "ωB97X-D3(BJ) relaxations and vibrations, and single points in four functionals, in PySCF, 2 runs (1 to 2 atoms): 7 to 10 s each on 4 vCPUs (AMD EPYC).", "ωB97X-D3(BJ) relaxations and vibrations, and single points in four functionals, in PySCF (19 atoms): 3,974 s on 8 vCPUs (AMD EPYC).", "search for a reaction's path, with the learned potential OrbMol-v2 (21 atoms): 674 s on 16 vCPUs (AMD EPYC).", "ωB97X-D3(BJ) single points along a path, and a saddle search from its top, in PySCF (21 atoms): 15,143 s on 16 vCPUs (AMD EPYC).", "ωB97X-D3(BJ) relaxation of a complex, its vibrations, and single points in four functionals, in PySCF (21 atoms): 5,186 s on 16 vCPUs (AMD EPYC)."]}